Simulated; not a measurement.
{"material": "amorphous Si₆₄Sc₂₇Y₉ oxide", "family": "silicate, aluminate and oxynitride glasses", "design": {"Al": 0, "Mg": 0, "Sr": 0, "La": 0, "Y": 9, "Sc": 27, "Ta": 0, "Ti": 0, "nitrogen": 0}, "nominal_atomic_percent": {"Si": 22.7, "Sc": 9.57, "Y": 3.19, "O": 64.54}, "method": "One small cell of this glass, which a learned potential quenched from the melt. r²SCAN in the DFT code relaxed the atoms without spin, in a cell whose volume the potential had set, and HSE06 was run on the result. A gap lies between a cell's highest filled and lowest empty levels at Γ, so tail and defect states count. The formation energy is from the elements' crystals and O₂ and N₂ molecules, with no correction. The quench is many orders of magnitude faster than any real melt's, and the glass has no hydrogen or pores, so a deposited film may be denser or lighter. This composition may crystallise or unmix when it is really melted.", "check_against_measurements": "None of these values has been checked against measurements.", "atoms_in_the_cell": {"O": 51, "Sc": 7, "Si": 18, "Y": 3}, "shows_crystalline_order": false, "formation_energy_ev_per_atom": -3.168, "r2scan_gap_ev": 3.981, "hse06_gap_ev": 5.356, "relaxation": {"converged": true, "steps": 8, "energy_change_ev": -0.114, "largest_force_left_ev_per_angstrom": 0.057}, "structure_from_the_learned_potential": {"cubic_cell_side_angstrom": 10.355, "positions_angstrom": {"O": [[0.899, 7.663, 9.33], [8.201, 0.468, 6.981], [4.155, 2.362, 8.543], [9.504, 9.337, 8.77], [2.372, 8.03, 6.801], [1.312, 9.987, 0.115], [4.092, 0.679, 3.661], [3.768, 6.0, 7.775], [4.433, 7.036, 5.389], [4.346, 4.619, 2.318], [0.258, 7.698, 2.574], [9.656, 5.722, 4.206], [3.382, 1.169, 6.2], [9.315, 4.289, 1.48], [6.983, 10.241, 4.847], [6.502, 7.645, 7.808], [9.96, 1.54, 8.431], [8.013, 2.374, 5.524], [8.862, 7.053, 10.285], [1.751, 0.518, 2.529], [8.336, 8.105, 3.967], [1.66, 3.094, 8.72], [5.487, 10.011, 0.778], [3.358, 8.967, 1.988], [9.072, 6.97, 7.694], [10.183, 3.15, 3.715], [9.598, 0.068, 4.385], [0.244, 2.041, 1.172], [3.039, 3.032, 4.505], [5.591, 2.13, 5.217], [2.619, 6.37, 1.189], [0.248, 7.919, 5.223], [7.467, 5.788, 5.926], [6.739, 4.841, 3.411], [9.572, 4.154, 8.869], [3.443, 4.239, 10.314], [6.21, 2.674, 1.879], [2.752, 1.777, 0.377], [4.793, 7.819, 10.275], [7.553, 0.552, 9.571], [7.087, 5.294, 8.539], [0.93, 10.088, 6.653], [5.697, 7.866, 2.502], [7.937, 10.261, 2.359], [0.303, 3.16, 6.493], [2.373, 9.245, 4.461], [2.164, 5.658, 5.646], [1.666, 4.088, 2.135], [6.441, 5.011, 0.723], [5.792, 0.694, 7.221], [3.701, 10.102, 8.416]], "Sc": [[8.398, 5.086, 10.232], [1.426, 4.086, 4.85], [9.848, 1.281, 5.847], [6.91, 0.985, 1.178], [1.434, 7.932, 1.06], [1.7, 9.375, 8.462], [8.315, 4.272, 4.595]], "Si": [[5.951, 4.247, 2.081], [9.842, 7.308, 3.935], [8.765, 0.414, 8.506], [4.881, 8.599, 1.364], [7.535, 6.416, 7.436], [2.974, 4.847, 1.474], [1.44, 8.853, 5.697], [8.229, 9.792, 3.853], [6.842, 1.188, 5.873], [1.469, 0.98, 1.01], [0.149, 3.105, 8.151], [4.041, 1.84, 4.833], [2.935, 10.031, 3.196], [4.211, 1.048, 7.558], [3.251, 6.602, 6.387], [0.122, 3.399, 2.108], [2.985, 2.855, 9.565], [9.63, 7.699, 9.043]], "Y": [[5.82, 9.359, 8.926], [6.216, 6.902, 4.315], [5.099, 5.854, 9.368]]}}, "structure_relaxed_by_dft": {"cubic_cell_side_angstrom": 10.355, "positions_angstrom": {"O": [[0.961, 7.673, 9.29], [8.198, 0.402, 6.949], [4.162, 2.388, 8.565], [9.528, 9.305, 8.743], [2.35, 8.035, 6.788], [1.292, 9.979, 0.117], [4.087, 0.653, 3.666], [3.771, 6.038, 7.804], [4.428, 7.038, 5.414], [4.355, 4.603, 2.321], [0.249, 7.711, 2.574], [9.595, 5.748, 4.169], [3.389, 1.226, 6.204], [9.327, 4.277, 1.483], [6.954, 10.273, 4.814], [6.582, 7.712, 7.767], [9.944, 1.511, 8.387], [8.008, 2.381, 5.572], [8.985, 7.023, 10.293], [1.728, 0.517, 2.544], [8.317, 8.139, 3.959], [1.651, 3.066, 8.738], [5.493, 10.023, 0.763], [3.343, 8.977, 1.956], [9.122, 6.919, 7.685], [10.181, 3.157, 3.741], [9.594, 0.097, 4.386], [0.231, 2.025, 1.188], [3.032, 3.022, 4.459], [5.586, 2.144, 5.17], [2.606, 6.342, 1.212], [0.227, 7.913, 5.221], [7.45, 5.8, 5.938], [6.721, 4.848, 3.437], [9.557, 4.109, 8.891], [3.437, 4.225, 10.328], [6.273, 2.675, 1.89], [2.742, 1.755, 0.391], [4.804, 7.824, 10.265], [7.571, 0.506, 9.548], [7.09, 5.356, 8.57], [0.938, 10.092, 6.635], [5.675, 7.888, 2.498], [7.956, 10.282, 2.348], [0.319, 3.15, 6.51], [2.363, 9.213, 4.438], [2.175, 5.637, 5.66], [1.666, 4.059, 2.133], [6.453, 5.026, 0.749], [5.794, 0.758, 7.227], [3.69, 10.144, 8.4]], "Sc": [[8.42, 5.084, 10.256], [1.434, 4.055, 4.901], [9.813, 1.293, 5.856], [6.934, 0.979, 1.164], [1.412, 7.888, 1.066], [1.681, 9.41, 8.456], [8.286, 4.314, 4.626]], "Si": [[5.967, 4.241, 2.092], [9.807, 7.326, 3.928], [8.765, 0.37, 8.471], [4.883, 8.615, 1.349], [7.562, 6.433, 7.441], [2.969, 4.818, 1.496], [1.423, 8.847, 5.684], [8.218, 9.821, 3.854], [6.826, 1.208, 5.86], [1.454, 0.966, 1.02], [0.139, 3.086, 8.159], [4.039, 1.841, 4.807], [2.923, 10.014, 3.182], [4.211, 1.09, 7.561], [3.238, 6.602, 6.405], [0.116, 3.386, 2.134], [2.976, 2.844, 9.586], [9.689, 7.665, 9.013]], "Y": [[5.829, 9.356, 8.898], [6.185, 6.924, 4.325], [5.089, 5.816, 9.402]]}}, "run_times": ["a learned potential's quench at 7 K/ps in LAMMPS, 4 melts to a run, 4 runs (398 to 403 atoms): 3,830 to 3,893 s each on 4 vCPUs (AMD EPYC).", "a learned potential's quench of 6 small cells in LAMMPS (79 atoms): 213 s on 4 vCPUs (AMD EPYC).", "r²SCAN relaxation, 6 runs (79 atoms): 26 to 75 s each on 16 vCPUs (Intel Xeon).", "r²SCAN single point, 6 runs (79 atoms): 6 to 10 s each on 16 vCPUs (Intel Xeon).", "HSE06 single point, 6 runs (79 atoms): 14 to 31 s each on 16 vCPUs (Intel Xeon)."]}